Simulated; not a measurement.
{"material": "Fm-3m LaSb(100) on F-43m NbFeSb(110)", "family": "metals on semiconductors and insulators", "design": {"substrate": "NbFeSb", "film": "LaSb", "fit": 1}, "method": "One abrupt interface between two stoichiometric slabs in vacuum, at 0 K, with the film strained to the substrate. Indices are on the axes of each space group's standard setting. Each crystal was relaxed beforehand in r²SCAN+rVV10 in VASP. The learned potential PET-MAD ranked its faces and endings, and with D3 chose the arrangement, and but for magnetic metals and some other magnets set the film's thinning and inner displacements and each slab's far face, which DFT holds as they are. r²SCAN+rVV10 in our DFT code (PAW, 480 eV, dipole correction) relaxed up to 6 Å on each side of the interface, and the same atoms of each slab alone, for up to three pairs of endings. The values are those of the pair with the highest work of separation less the cost of its two cuts, which is the potential's less what the bare slabs gain in DFT. Band edges are those of the unstrained bulk crystals in HSE06, plus any spin–orbit shift from r²SCAN in VASP, lined up by the atoms' potentials in each slab's middle, and followed to the interface along any field there.", "check_against_measurements": {"summary": "The barriers were compared with published measurements on 249 pairs, whatever face was measured and with a pair's two barriers related by its measured gap, and were 0.45 eV off for electrons and 0.53 for holes (root mean square), with the largest misses on wide gaps. Their differences between two substrates under one metal beat predicting none, though for electrons only narrowly without the gaps of over 5 eV, but those between two metals on one substrate didn't: they were 0.44 eV off against 0.38, though 70% of those measured at 0.2 eV or more had the right sign. The works were compared with those of 62 pairs, mostly from liquid drops on ceramics or glass and then raised by 28% (the median by which the solid metals' calculated surface energies exceed their liquids' measured surface tensions), and were 0.76 J/m² too high on average, most of all on nitrides, SiC and diamond, and their differences were worse than predicting none (1.04 against 0.54 J/m²). The dipole is unchecked. Where two metals' barriers were calculated to differ by 0.65 eV or more, the measured difference was typically a third of that, so a ranking of metals is the calculation's, and may not hold in real contacts. The 25 electron barriers that were calculated at 0.6 eV or less, with 1.5 eV or more for holes, were 0.5 eV too low on average. About a fifth of the library was added after this comparison: most of its magnets, ordered alloys and semimetals, every crystal of over 24 atoms, and those with Pr, Nd or a noble gas. Eleven electron barriers with those metals, seven of them Cr's, were then 0.77 eV off, or 0.43 without Cr on BN, which was 2.2 eV too low. Three more were stopped unfinished.", "properties": {"electron barrier": {"bar": "missed, with an error in a change of substrate of 0.63 eV, against a bar of 0.40 and 1.31 for predicting no change", "least_change_taken_as_resolved": "0.65 eV"}, "hole barrier": {"bar": "missed, with an error in a change of substrate of 0.80 eV, against a bar of 0.40 and 1.71 for predicting no change", "least_change_taken_as_resolved": "0.8 eV"}}, "failed": {"a barrier's change between two metals on one substrate": "an error of 0.44 eV, against a bar of 0.40 and 0.38 for predicting no change", "work of separation": "an error in a change of 1.04 J/m², against a bar of 0.45 and 0.54 for predicting no change"}}, "known_limit": "Against measurements of liquid metals on crystals with a gap, this method's works of separation did worse than predicting no change. They are those of ideal, clean faces, and can be many times the measured ones, above all on diamond, SiC and nitrides. Our DFT code often warns that a k-mesh, which is shifted off Γ, lacks the crystal's symmetry. For 107 bulk crystals with that warning, the HSE06 gaps were within 0.1 eV of VASP's. Its effect on the slabs is untested.", "warnings": ["Nothing tests how far the two crystals would react in time, or whether this interface could be grown. Other faces, endings or oxygen contents can give very different values."], "caution": "Some of these results are doubtful; see the notes after them.", "substrate": {"formula": "NbFeSb", "space_group": "F-43m", "lattice_lengths_A": [5.91, 5.91, 5.91], "face": "(110)", "cells_in_the_ending": 1, "outer_planes_before_relaxing": "NbFeSb, NbFeSb at 2.1 Å", "on_the_relaxed_bare_face": "each element's outermost atom lies at a depth of 0.0 Å for Sb, 0.3 Å for Nb and 0.3 Å for Fe", "hse06_gap_eV": 1.26, "r2scan_rvv10_gap_without_spin_orbit_coupling_eV": 0.75, "spin_orbit_coupling_included": true, "bare_ionisation_energy_eV": 4.7, "bare_electron_affinity_eV": 3.44}, "film": {"formula": "LaSb", "space_group": "Fm-3m", "lattice_lengths_A": [6.539, 6.539, 6.539], "face": "(100)", "cells_in_the_ending": 1, "outer_planes_before_relaxing": "LaSb, LaSb at 3.3 Å", "on_the_relaxed_bare_face": "each element's outermost atom lies at a depth of 0.0 Å for Sb and 0.1 Å for La", "note": "The lattice lengths are the unstrained crystal's, and the bare levels the strained film's.", "bare_work_function_eV": 3.77}, "fit": "6 cells of LaSb(100) on 5 of NbFeSb(110), with [01-3] along [1-11], in 123.5 Å² and 213 atoms; the film is strained by +1.1% and −4.7% in the plane and +0.6% along its normal", "values": {"electron_barrier_eV": 0.5, "hole_barrier_eV": 0.76, "work_of_separation_J_per_m2": 1.67, "shortest_distance_across_A": 2.75, "interface_dipole_eV": -0.18}, "standard_errors": {"electron_barrier_eV": 0.07, "hole_barrier_eV": 0.07, "interface_dipole_eV": 0.07}, "definitions": {"electron_barrier_eV": "The substrate's conduction edge less the Fermi level.", "hole_barrier_eV": "The Fermi level less the substrate's valence edge.", "work_of_separation_J_per_m2": "The energy to part the interface into two relaxed slabs, with the film still strained.", "shortest_distance_across_A": "The shortest distance between an atom of the substrate and one of the film.", "interface_dipole_eV": "How far joining raises the film's levels against the substrate's, from where a common vacuum level puts them.", "standard_errors": "Rough allowances for tied endings, a field in a slab, charge in r²SCAN's bands or a semimetal's gap on the k-mesh. They aren't statistical, and leave out the method's own error."}, "search": ["the learned potential PET-MAD, with D3's dispersion, relaxed 32 placings, and has a work of separation of 1.69 J/m² for this one", "NbFeSb ends, before relaxing and in one cell of its face, in NbFeSb, NbFeSb at 2.1 Å", "LaSb ends, before relaxing and in one cell of its face, in LaSb, LaSb at 3.3 Å"], "other_endings": [], "bonding": "shortest distance across 2.75 Å (Sb–Fe, the film's atom first); contacts within 1.17 times their covalent radii and 0.7 Å of both atoms' shortest: Sb–Fe 3.2 per nm² at 2.75–2.81 Å, La–Fe 2.4 per nm² at 2.77–3.49 Å, Sb–Nb 4.9 per nm² at 2.85–3.43 Å, La–Sb 4.9 per nm² at 3.00–3.72 Å, Sb–Sb 3.2 per nm² at 3.11–3.18 Å, La–Nb 3.2 per nm² at 3.27–3.59 Å", "structure": {"cell_A": [[-8.358, 5.91, 0.0], [-4.179, -11.82, 0.0], [0.0, 0.0, 48.0]], "symbols": "Nb Fe Sb Nb Fe Sb Nb Fe Sb Nb Fe Sb Nb Fe Sb Nb Fe Sb Nb Fe Sb Nb Fe Sb Nb Fe Sb Nb Fe Sb Nb Fe Sb Nb Fe Sb Nb Fe Sb Nb Fe Sb Nb Fe Sb Nb Fe Sb Nb Fe Sb Nb Fe Sb Nb Fe Sb Nb Fe Sb Nb Fe Sb Nb Fe Sb Nb Fe Sb Nb Fe Sb Nb Fe Sb Nb Fe Sb Nb Fe Sb Nb Fe Sb Nb Fe Sb Nb Fe Sb Nb Fe Sb Nb Fe Sb Nb Fe Sb Nb Fe Sb Nb Fe Sb Nb Fe Sb Nb Fe Sb Nb Fe Sb Nb Fe Sb Nb Fe Sb Nb Fe Sb Nb Fe Sb Nb Fe Sb Nb Fe Sb Nb Fe Sb Nb Fe Sb Nb Fe Sb Nb Fe Sb Nb Fe Sb Nb Fe Sb Nb Fe Sb Nb Fe Sb Nb Fe Sb Nb Fe Sb Nb Fe Sb La Sb La Sb La Sb La Sb La Sb La Sb La Sb La Sb La Sb La Sb La Sb La Sb La Sb La Sb La Sb La Sb La Sb La Sb La Sb La Sb La Sb La Sb La Sb La Sb", "substrate_atoms": 165, "positions_from_the_learned_potential_A": [[-8.36, -5.86, 7.48], [-6.27, -4.43, 7.54], [-8.36, -2.87, 7.19], [-6.27, -2.95, 9.38], [-8.36, -1.42, 9.45], [-6.27, -5.91, 9.52], [-8.36, -5.9, 11.58], [-6.27, -4.42, 11.59], [-8.36, -2.94, 11.52], [-6.27, -2.96, 13.64], [-8.36, -1.48, 13.64], [-6.27, -0.0, 13.64], [-8.36, -5.91, 15.73], [-6.27, -4.43, 15.73], [-8.36, -2.96, 15.73], [-6.27, -2.96, 17.82], [-8.36, -1.48, 17.82], [-6.27, -5.91, 17.82], [-8.36, -5.91, 19.91], [-6.27, -4.43, 19.91], [-8.36, -2.96, 19.91], [-6.27, -2.96, 22.0], [-8.36, -1.48, 22.0], [-6.27, -5.91, 22.0], [-8.36, -5.91, 24.06], [-6.27, -4.42, 24.07], [-8.36, -2.95, 24.1], [-6.27, -2.95, 26.17], [-8.39, -1.45, 26.2], [-6.27, -5.92, 26.13], [-8.39, -5.89, 28.12], [-6.29, -4.42, 28.16], [-8.4, -2.98, 28.27], [-8.36, 0.05, 7.48], [-6.27, 1.48, 7.54], [-8.36, 3.04, 7.19], [-6.27, 2.96, 9.38], [-8.36, 4.49, 9.45], [-6.27, 0.0, 9.52], [-8.36, 0.02, 11.58], [-6.27, 1.49, 11.59], [-8.36, 2.97, 11.52], [-6.27, 2.96, 13.64], [-8.36, 4.43, 13.64], [-10.45, -5.91, 13.64], [-8.36, 0.0, 15.73], [-6.27, 1.48, 15.73], [-8.36, 2.96, 15.73], [-6.27, 2.96, 17.82], [-8.36, 4.43, 17.82], [-6.27, 0.0, 17.82], [-8.36, 0.0, 19.91], [-6.27, 1.48, 19.91], [-8.36, 2.96, 19.91], [-6.27, 2.96, 22.0], [-8.36, 4.43, 22.0], [-6.27, -0.0, 22.0], [-8.37, 0.0, 24.1], [-6.28, 1.47, 24.09], [-8.37, 2.95, 24.1], [-6.29, 2.91, 26.19], [-8.36, 4.4, 26.21], [-6.28, -0.02, 26.19], [-8.4, -0.03, 28.29], [-6.27, 1.37, 28.3], [-8.34, 2.95, 28.3], [-4.18, -5.86, 7.48], [-2.09, -4.43, 7.54], [-4.18, -2.87, 7.19], [-2.09, -2.95, 9.38], [-4.18, -1.42, 9.45], [-2.09, -5.91, 9.52], [-4.18, -5.9, 11.58], [-2.09, -4.42, 11.59], [-4.18, -2.94, 11.52], [-2.09, -2.96, 13.64], [-4.18, -1.48, 13.64], [-2.09, -0.0, 13.64], [-4.18, -5.91, 15.73], [-2.09, -4.43, 15.73], [-4.18, -2.96, 15.73], [-2.09, -2.96, 17.82], [-4.18, -1.48, 17.82], [-10.45, -0.0, 17.82], [-4.18, -5.91, 19.91], [-2.09, -4.43, 19.91], [-4.18, -2.96, 19.91], [-2.09, -2.96, 22.0], [-4.18, -1.48, 22.0], [-2.09, -5.91, 22.0], [-4.17, -5.9, 24.08], [-2.09, -4.44, 24.1], [-4.17, -2.95, 24.09], [-2.1, -2.95, 26.21], [-4.16, -1.44, 26.14], [-2.12, -5.88, 26.23], [-4.28, -5.74, 28.27], [-2.1, -4.43, 28.34], [-4.17, -2.8, 28.29], [-4.18, 0.05, 7.48], [-6.27, -10.34, 7.54], [-8.36, -8.78, 7.19], [-6.27, -8.86, 9.38], [-8.36, -7.33, 9.45], [-2.09, 0.0, 9.52], [-4.18, 0.02, 11.58], [-6.27, -10.33, 11.59], [-8.36, -8.85, 11.52], [-6.27, -8.87, 13.64], [-8.36, -7.39, 13.64], [-6.27, -5.91, 13.64], [-4.18, -0.0, 15.73], [-6.27, -10.34, 15.73], [-4.18, 2.96, 15.73], [-6.27, -8.87, 17.82], [-8.36, -7.39, 17.82], [-2.09, -0.0, 17.82], [-4.18, 0.0, 19.91], [-2.09, 1.48, 19.91], [-8.36, -8.87, 19.91], [-6.27, -8.87, 22.0], [-8.36, -7.39, 22.0], [-2.09, 0.0, 22.0], [-4.17, 0.0, 24.1], [-6.25, -10.35, 24.09], [-4.17, 2.94, 24.09], [-6.21, -8.87, 26.21], [-8.35, -7.38, 26.1], [-2.03, 0.01, 26.21], [-4.15, 0.09, 28.2], [-2.05, 1.45, 28.34], [-8.36, -8.83, 28.14], [-4.18, -11.77, 7.48], [-10.45, -4.43, 7.54], [-4.18, -8.78, 7.19], [-10.45, -2.95, 9.38], [-4.18, -7.33, 9.45], [-10.45, -5.91, 9.52], [-4.18, -11.81, 11.58], [-10.45, -4.42, 11.59], [-4.18, -8.85, 11.52], [-10.45, -2.96, 13.64], [-4.18, -7.39, 13.64], [-10.45, -0.0, 13.64], [-12.54, -5.91, 15.73], [-10.45, -4.43, 15.73], [-4.18, -8.87, 15.73], [-10.45, -2.96, 17.82], [-4.18, -7.39, 17.82], [-10.45, -5.91, 17.82], [0.0, 0.0, 19.91], [-10.45, -4.43, 19.91], [-4.18, -8.87, 19.91], [-10.45, -2.96, 22.0], [-4.18, -7.39, 22.0], [-10.45, -5.91, 22.0], [-0.01, -0.0, 24.08], [-10.46, -4.43, 24.06], [-4.18, -8.86, 24.08], [-10.47, -2.95, 26.17], [-4.18, -7.36, 26.16], [-10.47, -5.96, 26.11], [-12.44, -5.81, 28.36], [-10.46, -4.49, 28.11], [-4.1, -8.7, 28.36], [-3.04, -3.75, 40.63], [-8.27, 1.17, 40.81], [-8.26, 1.16, 37.49], [-3.05, -3.76, 37.46], [-3.05, -3.81, 34.21], [-8.25, 1.21, 34.32], [-8.25, 1.42, 31.19], [-3.01, -4.17, 30.9], [-5.13, -9.66, 40.63], [-10.36, -4.74, 40.81], [-10.35, -4.75, 37.49], [-5.13, -9.67, 37.46], [-5.17, -9.74, 34.2], [-10.32, -4.7, 34.16], [-10.24, -4.55, 30.85], [-5.36, -9.97, 30.9], [-7.22, -5.72, 40.63], [-4.09, -6.71, 40.81], [-4.09, -6.72, 37.49], [-7.22, -5.73, 37.46], [-7.18, -5.72, 34.21], [-4.1, -6.77, 34.35], [-3.91, -7.08, 31.28], [-6.78, -5.86, 30.47], [-9.31, -1.78, 40.63], [-6.18, -2.77, 40.81], [-6.17, -2.78, 37.49], [-9.31, -1.79, 37.46], [-9.22, -1.77, 34.24], [-6.14, -2.78, 34.15], [-6.1, -2.79, 30.86], [-9.08, -1.55, 30.93], [-5.13, 0.19, 40.63], [-2.0, -0.8, 40.81], [-2.0, -0.81, 37.49], [-5.13, 0.18, 37.46], [-5.14, 0.19, 34.21], [-2.07, -0.84, 34.15], [-2.24, -1.06, 30.84], [-5.34, 0.29, 30.78], [-7.22, 4.13, 40.63], [-8.27, -8.68, 40.81], [-8.26, -8.69, 37.49], [-7.22, 4.12, 37.46], [-7.25, 4.2, 34.2], [-8.29, -8.65, 34.27], [-8.31, -8.63, 31.12], [-7.32, 4.45, 30.89]], "relaxed_positions_A": [[-8.36, -5.86, 7.48], [-6.27, -4.43, 7.54], [-8.36, -2.87, 7.19], [-6.27, -2.95, 9.38], [-8.36, -1.42, 9.45], [-6.27, -5.91, 9.52], [-8.36, -5.9, 11.58], [-6.27, -4.42, 11.59], [-8.36, -2.94, 11.52], [-6.27, -2.96, 13.64], [-8.36, -1.48, 13.64], [-6.27, 0.0, 13.64], [-8.36, -5.91, 15.73], [-6.27, -4.43, 15.73], [-8.36, -2.96, 15.73], [-6.27, -2.96, 17.82], [-8.36, -1.48, 17.82], [-6.27, -5.91, 17.82], [-8.36, -5.91, 19.91], [-6.27, -4.43, 19.91], [-8.36, -2.96, 19.91], [-6.27, -2.96, 22.0], [-8.36, -1.48, 22.0], [-6.27, -5.91, 22.0], [-8.36, -5.92, 24.06], [-6.27, -4.43, 24.08], [-8.36, -2.96, 24.09], [-6.27, -2.98, 26.18], [-8.38, -1.48, 26.2], [-6.29, -5.93, 26.13], [-8.4, -5.94, 28.15], [-6.29, -4.47, 28.18], [-8.4, -3.03, 28.24], [-8.36, 0.05, 7.48], [-6.27, 1.48, 7.54], [-8.36, 3.04, 7.19], [-6.27, 2.96, 9.38], [-8.36, 4.49, 9.45], [-6.27, 0.0, 9.52], [-8.36, 0.02, 11.58], [-6.27, 1.49, 11.59], [-8.36, 2.97, 11.52], [-6.27, 2.96, 13.64], [-8.36, 4.43, 13.64], [-10.45, -5.91, 13.64], [-8.36, 0.0, 15.73], [-6.27, 1.48, 15.73], [-8.36, 2.96, 15.73], [-6.27, 2.96, 17.82], [-8.36, 4.43, 17.82], [-6.27, 0.0, 17.82], [-8.36, 0.0, 19.91], [-6.27, 1.48, 19.91], [-8.36, 2.96, 19.91], [-6.27, 2.96, 22.0], [-8.36, 4.43, 22.0], [-6.27, 0.0, 22.0], [-8.37, -0.01, 24.1], [-6.28, 1.46, 24.11], [-8.37, 2.95, 24.09], [-6.28, 2.89, 26.18], [-8.35, 4.38, 26.23], [-6.28, -0.05, 26.19], [-8.38, -0.07, 28.32], [-6.29, 1.29, 28.34], [-8.32, 2.89, 28.28], [-4.18, -5.86, 7.48], [-2.09, -4.43, 7.54], [-4.18, -2.87, 7.19], [-2.09, -2.95, 9.38], [-4.18, -1.42, 9.45], [-2.09, -5.91, 9.52], [-4.18, -5.9, 11.58], [-2.09, -4.42, 11.59], [-4.18, -2.94, 11.52], [-2.09, -2.96, 13.64], [-4.18, -1.48, 13.64], [-2.09, 0.0, 13.64], [-4.18, -5.91, 15.73], [-2.09, -4.43, 15.73], [-4.18, -2.96, 15.73], [-2.09, -2.96, 17.82], [-4.18, -1.48, 17.82], [-10.45, 0.0, 17.82], [-4.18, -5.91, 19.91], [-2.09, -4.43, 19.91], [-4.18, -2.96, 19.91], [-2.09, -2.96, 22.0], [-4.18, -1.48, 22.0], [-2.09, -5.91, 22.0], [-4.17, -5.9, 24.09], [-2.09, -4.44, 24.12], [-4.17, -2.96, 24.09], [-2.09, -2.97, 26.23], [-4.15, -1.46, 26.16], [-2.1, -5.91, 26.23], [-4.26, -5.81, 28.21], [-2.08, -4.48, 28.36], [-4.19, -2.86, 28.27], [-4.18, 0.05, 7.48], [-6.27, -10.34, 7.54], [-8.36, -8.78, 7.19], [-6.27, -8.86, 9.38], [-8.36, -7.33, 9.45], [-2.09, 0.0, 9.52], [-4.18, 0.02, 11.58], [-6.27, -10.33, 11.59], [-8.36, -8.85, 11.52], [-6.27, -8.87, 13.64], [-8.36, -7.39, 13.64], [-6.27, -5.91, 13.64], [-4.18, 0.0, 15.73], [-6.27, -10.34, 15.73], [-4.18, 2.96, 15.73], [-6.27, -8.87, 17.82], [-8.36, -7.39, 17.82], [-2.09, 0.0, 17.82], [-4.18, 0.0, 19.91], [-2.09, 1.48, 19.91], [-8.36, -8.87, 19.91], [-6.27, -8.87, 22.0], [-8.36, -7.39, 22.0], [-2.09, 0.0, 22.0], [-4.17, -0.01, 24.1], [-6.25, -10.36, 24.11], [-4.17, 2.93, 24.08], [-6.21, -8.88, 26.21], [-8.36, -7.4, 26.11], [-2.03, -0.01, 26.21], [-4.15, 0.04, 28.21], [-2.03, 1.41, 28.35], [-8.37, -8.86, 28.15], [-4.18, -11.77, 7.48], [-10.45, -4.43, 7.54], [-4.18, -8.78, 7.19], [-10.45, -2.95, 9.38], [-4.18, -7.33, 9.45], [-10.45, -5.91, 9.52], [-4.18, -11.81, 11.58], [-10.45, -4.42, 11.59], [-4.18, -8.85, 11.52], [-10.45, -2.96, 13.64], [-4.18, -7.39, 13.64], [-10.45, 0.0, 13.64], [-12.54, -5.91, 15.73], [-10.45, -4.43, 15.73], [-4.18, -8.87, 15.73], [-10.45, -2.96, 17.82], [-4.18, -7.39, 17.82], [-10.45, -5.91, 17.82], [0.0, 0.0, 19.91], [-10.45, -4.43, 19.91], [-4.18, -8.87, 19.91], [-10.45, -2.96, 22.0], [-4.18, -7.39, 22.0], [-10.45, -5.91, 22.0], [-0.01, -0.01, 24.08], [-10.46, -4.44, 24.07], [-4.18, -8.86, 24.08], [-10.47, -2.96, 26.16], [-4.19, -7.35, 26.18], [-10.47, -5.98, 26.11], [-12.46, -5.84, 28.31], [-10.46, -4.52, 28.11], [-4.1, -8.75, 28.34], [-3.04, -3.73, 40.66], [-8.27, 1.19, 40.84], [-8.26, 1.18, 37.51], [-3.04, -3.74, 37.49], [-3.06, -3.79, 34.22], [-8.24, 1.22, 34.35], [-8.27, 1.47, 31.21], [-3.04, -4.12, 30.93], [-5.13, -9.64, 40.66], [-10.35, -4.72, 40.84], [-10.35, -4.73, 37.51], [-5.13, -9.65, 37.49], [-5.16, -9.72, 34.21], [-10.33, -4.69, 34.17], [-10.24, -4.5, 30.87], [-5.33, -9.94, 30.93], [-7.22, -5.7, 40.66], [-4.09, -6.69, 40.84], [-4.08, -6.7, 37.51], [-7.22, -5.71, 37.49], [-7.18, -5.7, 34.21], [-4.1, -6.76, 34.36], [-3.93, -7.05, 31.26], [-6.83, -5.79, 30.53], [-9.31, -1.76, 40.66], [-6.18, -2.75, 40.84], [-6.17, -2.76, 37.51], [-9.31, -1.77, 37.49], [-9.24, -1.76, 34.25], [-6.15, -2.76, 34.19], [-6.11, -2.72, 30.89], [-9.1, -1.51, 30.93], [-5.13, 0.21, 40.66], [-2.0, -0.78, 40.84], [-1.99, -0.79, 37.51], [-5.13, 0.2, 37.49], [-5.13, 0.21, 34.2], [-2.05, -0.84, 34.17], [-2.22, -1.03, 30.84], [-5.34, 0.34, 30.8], [-7.22, 4.15, 40.66], [-8.27, -8.66, 40.84], [-8.26, -8.67, 37.51], [-7.22, 4.14, 37.49], [-7.24, 4.2, 34.21], [-8.28, -8.62, 34.3], [-8.26, -8.61, 31.14], [-7.29, 4.48, 30.84]], "largest_force_eV_per_A": 0.049}, "notes_on_the_results": {"warnings": ["The slab of NbFeSb carries a field, by which its levels are put 0.23 eV lower at the interface than in its middle. The values are less sure for that.", "Alone, the slab of NbFeSb has states deep in its gap, as a face that isn't fully reconstructed does. Its bare levels, the dipole and the work may therefore be far from a real surface's, and so may the line-up where the crystals hardly bond.", "LaSb has few states at its Fermi level, which its faces, strain or doping can therefore move, and it's calculated without spin–orbit coupling. On this k-mesh its slab shows a gap of 0.14 eV, within which that level is unsure, and the standard errors allow half of it."]}, "run_times": ["structure search with the learned potential PET-MAD and D3 (213 atoms): 231 s on 16 vCPUs (AMD EPYC).", "r²SCAN+rVV10 potentials and edges of a bulk crystal in our DFT code (3 atoms): 3 s on 16 vCPUs (AMD EPYC).", "HSE06 band edges of a bulk crystal in our DFT code (3 atoms): 11 s on 16 vCPUs (AMD EPYC).", "r²SCAN+rVV10 relaxation of a slab in our DFT code, 3 runs (48 to 213 atoms): 23 to 990 s each on 16 vCPUs (AMD EPYC, Intel Xeon).", "r²SCAN+rVV10 single point of a slab in our DFT code, 2 runs (165 to 213 atoms): 289 to 645 s each on 60 vCPUs (Intel Xeon).", "r²SCAN+rVV10 single point of a slab in our DFT code (48 atoms): 34 s on 16 vCPUs (AMD EPYC)."]}